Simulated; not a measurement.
{"property": "how strain changes a point defect's energies", "host": "rock-salt MgO", "formula": "MgO", "defect": "Li on a site of Mg paired with a vacancy of O", "symbol": "Li_Mg–v_O", "method": "Plane-wave PAW DFT, in a supercell of 160 sites with one k-point away from Γ, Gaussian smearing of 0.01 eV and no symmetry, at 0 K and without vibrations, dispersion or spin–orbit coupling. Each charge starts from its own lowest site, structure and spin, which a search of many sites, rebonded shapes and random moves had found in r²SCAN and HSE06, without strain and with an older build. HSE06 relaxed the atoms to 0.005 eV/Å without strain, and to 0.01 at each strain of the series. DD-r²SCAN and r²SCAN each moved the atoms again, without strain. Each method has its own lattice and elastic constants, and its cutoff's middle is 510 eV in HSE06, 570 eV in DD-r²SCAN and 570 eV in r²SCAN. DD-r²SCAN is a dielectric-dependent global hybrid on r²SCAN, whose 33.3% of exact exchange is the inverse of r²SCAN's optical permittivity. G₀W₀ gives only the slope of the host's gap, on r²SCAN's orbitals and lattice and among 6×6×6 k-points. Each relaxed cell was searched for lower electronic states, with an open shell's net spin held. A strained one starts from the unstrained structure and magnetic order, so another form may come lower under strain. Dipoles come from the stress less the perfect supercell's, averaged over the defect's own symmetry. Charged formation energies have Kumagai and Oba's correction, with r²SCAN's static permittivity and its slope in the strain. Their dipoles take the band edge's own slope, in place of the program's estimated offset.", "known_error": "Against measurements, and as a share of their mean size, HSE06 missed the volumes of 12 dopants in Si, Ge, GaAs and diamond by 20% on average, the pressure shifts of 16 levels in Si, Ge, GaAs and InP by 19%, and the traceless dipoles of 6 defects in Si and diamond by 26%, with every clear sign right. Most of those levels' shifts are largely the band's own. No other host was checked, and so no oxide or nitride.", "definitions": "Strain and stress are positive in tension. The conventional cell's a lies along x and its b in the plane of x and y, and tensors are listed as xx, yy, zz, yz, xz and xy. The elastic dipole is minus the formation energy's slope in the strain, with the atoms' chemical potentials fixed. The relaxation volume is that energy's slope in the pressure, where 1 Å³ is 6.24 meV/GPa. It's the crystal's change of volume at a fixed number of sites. An atom's listed neighbours are only its nearest, and may leave out bonds that are over about a tenth longer. So these volumes and the series leave out the new site that a vacancy's atom may take elsewhere, which its formation volume and enthalpy would include. A charged defect's values depend on where its electrons go, and have the Fermi level tied to the valence band's top unless they name the conduction band. Where a strain splits either edge, dipoles and slopes take its mean, while the series takes the highest valence state and the lowest conduction one. Under biaxial strain the crystal is a film on the named plane with a free face, and under uniaxial stress a bar along the named direction with free sides, both by linear elasticity. Slopes are for the printed orientation under each equivalent plane or direction. The series takes at each sign the one that lowers the energy most, as if the defect could turn. Each charge is oriented and turned by itself, so the difference of two charges' printed slopes needn't be a level's.", "notes": ["All the methods share a supercell and k-point that needn't have the host's symmetry. Where an unpaired electron has nearly equal orbitals to choose from, that can pick one or turn the dipole."], "host_crystal": {"space_group": "Fm-3m", "a_b_c_Å": {"HSE06": [4.202, 4.202, 4.202], "DD-r²SCAN": [4.166, 4.166, 4.166], "r²SCAN": [4.204, 4.204, 4.204]}, "volume_per_atom_Å3": {"HSE06": 9.27, "DD-r²SCAN": 9.04, "r²SCAN": 9.29}, "bulk_modulus_GPa": {"HSE06": 167, "DD-r²SCAN": 181, "r²SCAN": 167}, "elastic_constants_in_HSE06_GPa": {"C11": 306, "C12": 97, "C44": 155}, "band_gap_eV": {"HSE06": 6.55, "DD-r²SCAN": 8.94, "r²SCAN": 5.69}, "gap_under_pressure_meV_per_GPa": {"HSE06": 64.5, "DD-r²SCAN": 64.7, "r²SCAN": 61.2, "G₀W₀": 73.0}, "dipole_to_add_per_unit_charge_for_the_conduction_band_in_HSE06_eV": [10.8, 10.8, 10.8, 0.0, 0.0, 0.0]}, "states": [{"charge": 1, "net_spin_μB": 0, "structure_in_HSE06": {"point_group_within_0.1_Å": "4mm", "in_words": "One Li has 1 O at 1.91 Å and 4 O at 2.14 to 2.15 Å, and lies 0.25 Å from a site of Mg, which in the perfect crystal has 6 neighbours at a mean 2.10 Å. A site of O, which in the perfect crystal has 6 neighbours at a mean 2.10 Å, is empty, with 5 Mg at 2.29 to 2.30 Å and 1 Li at 2.35 Å from its middle.", "nearest_atoms_Å": ["Li -1.17 0.00 0.00", "O -3.08 0.00 0.00", "O -0.88 0.00 -2.12", "O -0.89 2.13 0.00", "O -0.88 0.00 2.12", "O -0.89 -2.13 0.00", "Mg 3.47 0.00 0.00", "Mg 1.14 0.00 2.29", "Mg 1.14 0.00 -2.29", "Mg 1.14 2.30 0.00", "Mg 1.14 -2.30 0.00"]}, "Bader_charges_and_volumes_in_HSE06": "Li +0.89 e and 3.1 Å³; the perfect host's Mg +1.74 e and 4.5 Å³; the perfect host's O -1.74 e and 14.1 Å³", "elastic_dipole_eV": {"HSE06": [1.3, 3.6, 3.6, 0.0, 0.0, 0.0], "DD-r²SCAN": [1.3, 3.7, 3.7, 0.0, 0.0, 0.0], "r²SCAN": [1.4, 3.7, 3.7, 0.0, 0.0, 0.0]}, "relaxation_volume_Å3": {"HSE06": 2.7, "DD-r²SCAN": 2.6, "r²SCAN": 2.8}, "relaxation_volume_with_the_Fermi_level_at_the_conduction_band_Å3": {"HSE06": 13.1, "DD-r²SCAN": 13.0, "r²SCAN": 12.6}, "slopes_of_the_formation_energy": {"meV_per_%_of_biaxial_strain": {"(0 0 1), (0 1 0)": {"HSE06": -26, "DD-r²SCAN": -28, "r²SCAN": -29}, "(1 0 0)": {"HSE06": -63, "DD-r²SCAN": -67, "r²SCAN": -65}}, "meV_per_%_of_strain_under_uniaxial_stress": {"[1 1 0], [1 -1 0], [1 0 -1], [1 0 1]": {"HSE06": -13, "DD-r²SCAN": -13, "r²SCAN": -14}, "[0 1 1], [0 1 -1]": {"HSE06": -30, "DD-r²SCAN": -31, "r²SCAN": -31}}}}, {"charge": 0, "net_spin_μB": 1, "structure_in_HSE06": {"point_group_within_0.04_Å": "4mm", "in_words": "One Li has 1 O at 1.98 Å, 4 O at 2.15 Å and 4 Mg at 2.82 Å, and lies 0.17 Å from a site of Mg, which in the perfect crystal has 6 neighbours at a mean 2.10 Å. A site of O, which in the perfect crystal has 6 neighbours at a mean 2.10 Å, is empty, with 5 Mg at 2.19 Å and 1 Li at 2.27 Å from its middle. The largest moments, in μB, are 0.13 on Mg, 0.12 on Mg, 0.12 on Mg and 0.12 on Mg.", "nearest_atoms_Å": ["Li -1.14 0.00 0.00", "O -3.12 0.00 0.00", "O -0.95 2.14 0.00", "O -0.95 0.00 -2.14", "O -0.95 0.00 2.14", "O -0.95 -2.14 0.00", "Mg 3.32 0.00 0.00", "Mg 1.10 2.19 0.00", "Mg 1.10 0.00 2.19", "Mg 1.10 0.00 -2.19", "Mg 1.10 -2.19 0.00", "Mg -3.04 2.08 0.00", "Mg -3.04 0.00 2.08", "Mg -3.04 0.00 -2.08", "Mg -3.04 -2.08 0.00"]}, "Bader_charges_and_volumes_in_HSE06": "Li +0.89 e and 3.0 Å³", "elastic_dipole_eV": {"HSE06": [0.2, 1.3, 1.3, 0.0, 0.0, 0.0], "DD-r²SCAN": [0.2, 1.3, 1.3, 0.0, 0.0, 0.0], "r²SCAN": [0.1, 1.3, 1.3, 0.0, 0.0, 0.0]}, "relaxation_volume_Å3": {"HSE06": 0.9, "DD-r²SCAN": 0.8, "r²SCAN": 0.9}, "slopes_of_the_formation_energy": {"meV_per_%_of_biaxial_strain": {"(0 0 1), (0 1 0)": {"HSE06": -7, "DD-r²SCAN": -7, "r²SCAN": -6}, "(1 0 0)": {"HSE06": -25, "DD-r²SCAN": -26, "r²SCAN": -24}}, "meV_per_%_of_strain_under_uniaxial_stress": {"[1 1 0], [1 -1 0], [1 0 -1], [1 0 1]": {"HSE06": -3, "DD-r²SCAN": -3, "r²SCAN": -3}, "[0 1 1], [0 1 -1]": {"HSE06": -12, "DD-r²SCAN": -12, "r²SCAN": -12}}}}, {"charge": -1, "net_spin_μB": 0, "structure_in_HSE06": {"point_group_within_0.1_Å": "4mm", "in_words": "One Li has 5 O at 2.07 to 2.16 Å and 8 Mg at 2.87 to 2.93 Å, and lies on a site of Mg, which in the perfect crystal has 6 neighbours at a mean 2.10 Å. A site of O, which in the perfect crystal has 6 neighbours at a mean 2.10 Å, is empty, with 5 Mg at 2.08 to 2.09 Å and 1 Li at 2.19 Å from its middle.", "nearest_atoms_Å": ["Li -1.09 0.00 0.00", "O -3.16 0.00 0.00", "Mg 1.06 2.08 0.00", "Mg 1.06 0.00 -2.08", "Mg 1.06 -2.08 0.00", "Mg 1.06 0.00 2.08", "Mg 3.19 0.00 0.00", "O -1.01 0.00 -2.16", "O -1.01 0.00 2.16", "O -1.01 -2.16 0.00", "O -1.01 2.16 0.00", "Mg -3.08 0.00 2.07", "Mg -3.08 -2.07 0.00", "Mg -3.08 0.00 -2.07", "Mg -3.08 2.07 0.00", "Mg -1.01 2.07 2.07", "Mg -1.01 -2.07 -2.07", "Mg -1.01 2.07 -2.07", "Mg -1.01 -2.07 2.07"]}, "Bader_charges_and_volumes_in_HSE06": "Li +0.88 e and 3.0 Å³", "elastic_dipole_eV": {"HSE06": [2.4, 2.6, 2.6, 0.0, 0.0, 0.0], "DD-r²SCAN": [2.5, 2.7, 2.7, 0.0, 0.0, 0.0], "r²SCAN": [2.2, 2.5, 2.5, 0.0, 0.0, 0.0]}, "relaxation_volume_Å3": {"HSE06": 2.5, "DD-r²SCAN": 2.4, "r²SCAN": 2.3}, "relaxation_volume_with_the_Fermi_level_at_the_conduction_band_Å3": {"HSE06": -7.9, "DD-r²SCAN": -8.0, "r²SCAN": -7.5}, "slopes_of_the_formation_energy": {"meV_per_%_of_biaxial_strain": {"(0 0 1), (0 1 0)": {"HSE06": -34, "DD-r²SCAN": -36, "r²SCAN": -32}, "(1 0 0)": {"HSE06": -37, "DD-r²SCAN": -39, "r²SCAN": -36}}, "meV_per_%_of_strain_under_uniaxial_stress": {"[1 1 0], [1 -1 0], [1 0 -1], [1 0 1]": {"HSE06": -16, "DD-r²SCAN": -17, "r²SCAN": -15}, "[0 1 1], [0 1 -1]": {"HSE06": -18, "DD-r²SCAN": -18, "r²SCAN": -17}}}}], "levels": [{"transition": "(+1/0)", "above_the_valence_band_eV": {"HSE06": 3.24, "DD-r²SCAN": 4.28, "r²SCAN": 2.45}, "growth_of_its_distance_from_the_valence_band_meV_per_GPa": {"HSE06": -11, "DD-r²SCAN": -11, "r²SCAN": -12}, "growth_of_its_distance_from_the_conduction_band_meV_per_GPa": {"HSE06": 76, "DD-r²SCAN": 76, "r²SCAN": 74}}, {"transition": "(0/-1)", "above_the_valence_band_eV": {"HSE06": 4.45, "DD-r²SCAN": 5.74, "r²SCAN": 3.77}, "growth_of_its_distance_from_the_valence_band_meV_per_GPa": {"HSE06": 10, "DD-r²SCAN": 9, "r²SCAN": 9}, "growth_of_its_distance_from_the_conduction_band_meV_per_GPa": {"HSE06": 55, "DD-r²SCAN": 55, "r²SCAN": 52}}], "agreement_of_the_methods": "Each of the defect's volumes and slopes has 3 methods. Of the 19 that aren't close to zero, they agree on every sign, and their range is a median 7% of the largest size. They agree on the order of the charges' volumes.", "series_in_HSE06": {"hydrostatic_pressure": {"volume_change_%": [-1.5, 0.0, 1.5], "pressure_GPa": [2.59, 0.0, -2.42], "band_gap_eV": [6.718, 6.554, 6.395], "charge_+1": {"change_in_formation_energy_meV": [38, 0, -44], "the_same_at_the_conduction_band_meV": [202, 0, -204], "mean_distance_from_Li_to_its_1_nearest_O_Å": [1.899, 1.905, 1.912], "mean_distance_from_an_empty_site_of_O_to_its_neighbours_Å": [2.286, 2.303, 2.319]}, "charge_0": {"change_in_formation_energy_meV": [10, 0, -18], "mean_distance_from_Li_to_its_5_nearest_O_Å": [2.102, 2.116, 2.131], "mean_distance_from_an_empty_site_of_O_to_its_neighbours_Å": [2.187, 2.203, 2.219]}, "charge_-1": {"change_in_formation_energy_meV": [34, 0, -42], "mean_distance_from_Li_to_its_5_nearest_O_Å": [2.129, 2.143, 2.157], "mean_distance_from_an_empty_site_of_O_to_its_neighbours_Å": [2.088, 2.103, 2.118]}, "(+1/0)_above_the_valence_band_eV": [3.215, 3.243, 3.27], "(0/-1)_above_the_valence_band_eV": [4.471, 4.447, 4.423]}, "biaxial_strain_on_(0 0 1)_unless_another_is_named": {"strain_%": [-2.0, -1.0, 0.0, 1.0, 2.0], "stress_GPa": [-7.76, -3.63, 0.0, 3.2, 6.02], "volume_change_per_unit_strain": 1.36, "band_gap_eV": [6.792, 6.671, 6.554, 6.392, 6.232], "rise_of_the_valence_top_beyond_its_mean_slope_meV": [51, 29, 0, 15, 28], "charge_+1": {"plane": ["(0 0 1)", "(0 0 1)", null, "(1 0 0)", "(1 0 0)"], "change_in_formation_energy_meV": [72, 47, 0, -53, -118], "the_same_at_the_conduction_band_meV": [310, 164, 0, -216, -441], "mean_distance_from_Li_to_its_1_nearest_O_Å": [1.875, 1.89, 1.905, 1.893, 1.881], "mean_distance_from_an_empty_site_of_O_to_its_neighbours_Å": [2.273, 2.288, 2.303, 2.318, 2.334]}, "charge_0": {"plane": ["(0 0 1)", "(0 0 1)", null, "(1 0 0)", "(1 0 0)"], "change_in_formation_energy_meV": [-20, -1, 0, -32, -77], "mean_distance_from_Li_to_its_5_nearest_O_Å": [2.098, 2.107, 2.116, 2.136, 2.157], "mean_distance_from_an_empty_site_of_O_to_its_neighbours_Å": [2.174, 2.188, 2.203, 2.218, 2.233]}, "charge_-1": {"plane": ["(0 0 1)", "(0 0 1)", null, "(1 0 0)", "(1 0 0)"], "change_in_formation_energy_meV": [-26, -5, 0, -61, -138], "mean_distance_from_Li_to_its_5_nearest_O_Å": [2.125, 2.134, 2.143, 2.163, 2.184], "mean_distance_from_an_empty_site_of_O_to_its_neighbours_Å": [2.076, 2.089, 2.103, 2.117, 2.131]}, "(+1/0)_above_the_valence_band_eV": [3.151, 3.195, 3.243, 3.264, 3.284], "(0/-1)_above_the_valence_band_eV": [4.441, 4.443, 4.447, 4.418, 4.386]}, "uniaxial_stress_along_[1 1 0]_unless_another_is_named": {"strain_%": [-1.0, 0.0, 1.0], "stress_GPa": [-3.36, 0.0, 3.15], "volume_change_per_unit_strain": 0.65, "band_gap_eV": [6.59, 6.554, 6.438], "rise_of_the_valence_top_beyond_its_mean_slope_meV": [33, 0, 45], "charge_+1": {"direction": ["[1 1 0]", null, "[0 1 1]"], "change_in_formation_energy_meV": [41, 0, 12], "the_same_at_the_conduction_band_meV": [76, 0, -105], "mean_distance_from_Li_to_its_1_nearest_O_Å": [1.898, 1.905, 1.899], "mean_distance_from_an_empty_site_of_O_to_its_neighbours_Å": [2.296, 2.303, 2.31]}, "charge_0": {"direction": ["[1 1 0]", null, "[0 1 1]"], "change_in_formation_energy_meV": [0, 0, -15], "mean_distance_from_Li_to_its_5_nearest_O_Å": [2.112, 2.116, 2.126], "mean_distance_from_an_empty_site_of_O_to_its_neighbours_Å": [2.196, 2.203, 2.21]}, "charge_-1": {"direction": ["[1 1 0]", null, "[0 1 1]"], "change_in_formation_energy_meV": [-20, 0, -66], "mean_distance_from_Li_to_its_5_nearest_O_Å": [2.139, 2.143, 2.153], "mean_distance_from_an_empty_site_of_O_to_its_neighbours_Å": [2.096, 2.103, 2.109]}, "(+1/0)_above_the_valence_band_eV": [3.202, 3.243, 3.216], "(0/-1)_above_the_valence_band_eV": [4.427, 4.447, 4.396]}}, "run_times": ["HSE06 relaxation and search for lower states of the perfect supercell, in the DFT code (160 atoms): 27 s on one H100.", "HSE06 relaxation and search for lower states, in the DFT code, 3 runs (159 atoms): 26 to 47 s each on one H100.", "HSE06 relaxations and searches for lower states under strain of the perfect supercell, in the DFT code, 2 runs (160 atoms): 40 to 42 s each on one H100.", "HSE06 relaxations and searches for lower states under strain of the perfect supercell, in the DFT code, 3 runs (160 atoms): 38 to 85 s each on one H200.", "HSE06 relaxations and searches for lower states under strain, in the DFT code, 3 runs (159 atoms): 154 to 198 s each on one H100.", "DD-r²SCAN relaxation and search for lower states of the perfect supercell, in the DFT code (160 atoms): 33 s on one H200.", "DD-r²SCAN relaxation and search for lower states, in the DFT code, 3 runs (159 atoms): 36 to 41 s each on one H100.", "r²SCAN relaxation and search for lower states of the perfect supercell, in the DFT code (160 atoms): 104 s on 8 vCPUs (AMD EPYC).", "r²SCAN relaxation and search for lower states, in the DFT code, 3 runs (159 atoms): 554 to 715 s each on 8 vCPUs (Intel Xeon)."]}